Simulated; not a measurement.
{"formula": "BaTiPt", "space_group": "P4/nmm", "property": "orbital make-up of the electronic states", "method": {"name": "r²SCAN, with Löwdin's projections of the states", "program": "our DFT code", "known_error": "In our tests on 61 crystals, our DFT code and VASP agreed within 0.05 eV on a centre and 1 point on a share nine times in ten, but another choice of orbitals often changes a share by 10 to 60% of itself, and typically moves a centre by 0.1 eV, or by 0.3 for an early metal's d and 0.7 for a metal's p."}, "notes": ["Our DFT code projects the states on free atoms' orbitals, made orthogonal by Löwdin's method, and our own script averages over energy, so counts and shares are approximate.", "A shell's centre is the mean energy of the middle 80% of its filled states, over all its element's atoms, and its marks are the means around their 10% and 90% points. Its count includes its share of the bonds, so a formally empty shell has one too.", "Energies are from the Fermi level, and states are counted down to −12 eV, or −17 for Ba 5p and Ti 3d. A shell may have gaps between its marks, so its centre is a mean and needn't be a level. Weight in a distant band can pull a mark far out, and the centre too.", "Densities of states are of both spins, and are converged to about 5%, except beside narrow peaks and in dips. Those at the Fermi level are averaged over about 0.1 eV, so beside a steep edge they take in its tail.", "The rest of the states lies in shells that aren't named, such as most elements' outer s, or in no orbital, as between the atoms. Most metals' empty p shells aren't projected on, so their neighbours' counts and shares take in part of that weight.", "The empty d shell of Ba is projected on for the shares, and not for the counts.", "The d shell of Ba is wide enough to take in part of the neighbours' states, so its weight at the Fermi level can be too high.", "These states are calculated without spin–orbit coupling, which would split Ba 5p and Pt 5d."], "structure": {"origin_choice": 2, "cell": {"a": 4.555, "c": 7.665}, "sites": [["Ba", "2c", 0.25, 0.25, 0.3531], ["Ti", "2a", 0.75, 0.25, 0], ["Pt", "2c", 0.25, 0.25, 0.8437]], "relaxed_in": "r²SCAN", "starting_structure": "a guess, made by putting other elements into a known structure and scaling its cell"}, "values": {"filled_shells": {"Ba 5p": {"electrons_per_atom": 6.0, "centre_eV": -14.06, "lower_mark_eV": -14.4, "upper_mark_eV": -13.8}, "Ti 3d": {"electrons_per_atom": 3.0, "centre_eV": -1.93, "lower_mark_eV": -4.4, "upper_mark_eV": -0.1}, "Pt 5d": {"electrons_per_atom": 9.0, "centre_eV": -3.92, "lower_mark_eV": -4.5, "upper_mark_eV": -3.3}}, "states_at_the_fermi_level_per_eV_per_atom": 1.24, "mean_states_per_eV_per_atom_in_ranges_from_the_fermi_level": {"−1.5 to 0 eV": 0.82, "−0.3 to 0 eV": 1.19, "0 to 0.3 eV": 1.17, "0 to 1.5 eV": 1.3}, "shares_at_the_fermi_level_percent": {"Ti 3d": 47, "Ba 5d": 32, "Pt 5d": 5, "the rest": 16}, "states_at_the_fermi_level_per_eV_per_atom_of_its_element": {"Ba 5d": 1.19, "Ti 3d": 1.74, "Pt 5d": 0.19}}, "ground_state": {"method": "r²SCAN", "program": "our DFT code", "energy_above_hull_meV_per_atom": 113, "magnetic_order": "none"}, "notes_on_the_results": {"notes": ["Within 1.5 eV of the Fermi level the density of states, per eV and atom and averaged over about 0.1 eV, is highest (3.49) at +1.20 eV. It stays above half of that from +1.02 to +1.38 eV. Within 1.5 eV of the Fermi level it is lowest (0.30) at −0.80 eV."]}, "run_times": {"this_property": ["Our DFT code, r²SCAN single point with density of states, 2 runs (6 atoms, 320 k-points, 2,025-point k-mesh for the density of states): 36 to 48 s each on 4 vCPUs (AMD EPYC).", "Of these, the runs added for the analysis of the shells (methods run: r²SCAN) used 3.2 vCPU-minutes.", "Of these, the runs added for the analysis of the Fermi level (methods run: r²SCAN) used 2.4 vCPU-minutes.", "A calculation may also rest on runs that weren't added for it."]}}